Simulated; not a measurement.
{"material": "I-42m Cu₂ZnSiTe₄(001) on P4/nmm LaSF(001)", "family": "junctions of semiconductors and insulators", "design": {"substrate": "LaSF", "film": "Cu2ZnSiTe4", "fit": 1}, "method": "One abrupt interface between two stoichiometric slabs in vacuum, at 0 K, with the film strained to the substrate. Indices are on the axes of each space group's standard setting. Each crystal was relaxed beforehand in r²SCAN+rVV10 in VASP. The learned potential PET-MAD ranked its faces and endings, and with D3 chose the arrangement, and but for magnetic metals and some other magnets set the film's thinning and inner displacements and each slab's far face, which DFT holds as they are. r²SCAN+rVV10 in our DFT code (PAW, 480 eV, dipole correction) relaxed up to 6 Å on each side of the interface, and the same atoms of each slab alone, for up to three pairs of endings. The values are those of the pair with the highest work of separation less the cost of its two cuts, which is the potential's less what the bare slabs gain in DFT. Band edges are those of the unstrained bulk crystals in HSE06, plus any spin–orbit shift from r²SCAN in VASP, lined up by the atoms' potentials in each slab's middle, and followed to the interface along any field there.", "check_against_measurements": {"summary": "The valence offsets were compared with published measurements on 103 pairs, whatever face was measured, and the conduction offsets on 40, many of them derived from measured gaps. They were 0.91 and 0.93 eV off (root mean square). Half of the valence offsets were within 0.38 eV, but 19 missed by over 1 eV, and the worst by 3.9 eV. Sorted afterwards, those with a face that is said to be made neutral by a partly filled plane, or with a warning of a field, did no better than predicting no change, and those with a gap of over 6 eV were about 1.2 eV off. The work and the dipole are unchecked. About a fifth of the library was added after this comparison: most of its magnets, ordered alloys and semimetals, every crystal of over 24 atoms, and those with Pr, Nd or a noble gas.", "properties": {"valence offset": {"bar": "missed, with a mean error in a change of 0.92 eV, against a bar of 0.35 and 1.76 for predicting no change", "least_change_taken_as_resolved": "0.95 eV"}, "conduction offset": {"bar": "missed, with a mean error in a change of 0.70 eV, against a bar of 0.35 and 1.42 for predicting no change", "least_change_taken_as_resolved": "0.95 eV"}}}, "warnings": ["Nothing tests how far the two crystals would react in time, or whether this interface could be grown. Other faces, endings or oxygen contents can give very different values."], "caution": "Some of these results are doubtful; see the notes after them.", "substrate": {"formula": "LaSF", "space_group": "P4/nmm", "lattice_lengths_A": [4.039, 4.039, 6.932], "face": "(001)", "cells_in_the_ending": 1, "outer_planes_before_relaxing": "S, La at 0.8 Å, F₂ at 2.4 Å", "on_the_relaxed_bare_face": "each element's outermost atom lies at a depth of 0.0 Å for S, 0.9 Å for La and 2.5 Å for F", "hse06_gap_eV": 2.35, "r2scan_rvv10_gap_without_spin_orbit_coupling_eV": 1.82, "spin_orbit_coupling_included": true, "bare_ionisation_energy_eV": 7.01, "bare_electron_affinity_eV": 4.66}, "film": {"formula": "Cu2ZnSiTe4", "space_group": "I-42m", "lattice_lengths_A": [5.952, 5.952, 11.845], "face": "(001)", "cells_in_the_ending": 1, "outer_planes_before_relaxing": "Cu, Te₂ at 1.4 Å, ZnSi at 3.0 Å (the cut goes through a plane of Cu₂, and leaves it partly filled, with Cu)", "on_the_relaxed_bare_face": "each element's outermost atom lies at a depth of 0.0 Å for Cu, 0.2 Å for Te, 1.8 Å for Zn and 1.9 Å for Si", "note": "The lattice lengths are the unstrained crystal's, and the bare levels the strained film's.", "hse06_gap_eV": 0.88, "r2scan_rvv10_gap_without_spin_orbit_coupling_eV": 0.5, "spin_orbit_coupling_included": true, "bare_ionisation_energy_eV": 4.58, "bare_electron_affinity_eV": 3.7}, "fit": "1 cell of Cu₂ZnSiTe₄(001) on 2 of LaSF(001), with [100] along [110], in 32.6 Å² and 68 atoms; the film is strained by −4.0% and −4.0% in the plane and +4.9% along its normal", "values": {"valence_offset_eV": 2.19, "conduction_offset_eV": 0.72, "work_of_separation_J_per_m2": 0.91, "shortest_distance_across_A": 2.41, "interface_dipole_eV": -0.24, "alignment": "staggered (type II), with the lower conduction edge in LaSF and the higher valence edge in Cu₂ZnSiTe₄"}, "standard_errors": {"valence_offset_eV": 0.2, "conduction_offset_eV": 0.2, "interface_dipole_eV": 0.2}, "definitions": {"valence_offset_eV": "The film's valence edge less the substrate's.", "conduction_offset_eV": "The film's conduction edge less the substrate's.", "work_of_separation_J_per_m2": "The energy to part the interface into two relaxed slabs, with the film still strained.", "shortest_distance_across_A": "The shortest distance between an atom of the substrate and one of the film.", "interface_dipole_eV": "How far joining raises the film's levels against the substrate's, from where a common vacuum level puts them.", "standard_errors": "Rough allowances for tied endings, a field in a slab, charge in r²SCAN's bands or a semimetal's gap on the k-mesh. They aren't statistical, and leave out the method's own error."}, "search": ["the learned potential PET-MAD, with D3's dispersion, relaxed 32 placings, and has a work of separation of 0.96 J/m² for this one", "LaSF ends, before relaxing and in one cell of its face, in S, La at 0.8 Å, F₂ at 2.4 Å", "Cu₂ZnSiTe₄ ends, before relaxing and in one cell of its face, in Cu, Te₂ at 1.4 Å, ZnSi at 3.0 Å (the cut goes through a plane of Cu₂, and leaves it partly filled, with Cu)"], "other_endings": [], "bonding": "shortest distance across 2.41 Å (Cu–S, the film's atom first); contacts within 1.17 times their covalent radii and 0.7 Å of both atoms' shortest: Cu–S 6.1 per nm² at 2.41 Å, Te–La 6.1 per nm² at 3.57 Å", "structure": {"cell_A": [[4.039, 4.039, 0.0], [-4.039, 4.039, 0.0], [0.0, 0.0, 57.6]], "symbols": "S La F F La S S La F F La S S La F F La S S La F F La S S La F F La S S La F F La S Cu Te Te Zn Si Te Te Cu Cu Te Te Zn Si Te Te Cu Cu Te Te Zn Si Te Te Cu Cu Te Te Zn Si Te Te Cu", "substrate_atoms": 36, "positions_from_the_learned_potential_A": [[-2.02, 4.04, 6.99], [0.0, 2.01, 7.89], [-4.03, 4.03, 9.5], [-2.02, 6.05, 9.5], [-2.02, 4.04, 11.11], [0.0, 2.02, 11.93], [-2.02, 4.04, 14.04], [0.0, 2.02, 14.86], [0.0, 0.0, 16.45], [2.02, 2.02, 16.45], [-2.02, 4.04, 18.04], [0.0, 2.02, 18.86], [-2.02, 4.04, 20.97], [0.01, 2.02, 21.76], [-4.03, 4.04, 23.41], [-2.01, 6.06, 23.39], [-2.01, 4.04, 24.98], [0.12, 1.99, 25.91], [2.02, 4.04, 6.99], [0.0, 6.05, 7.89], [0.01, 4.03, 9.5], [2.02, 6.05, 9.5], [2.02, 4.04, 11.11], [0.0, 6.06, 11.93], [2.02, 4.04, 14.04], [0.0, 6.06, 14.86], [0.0, 4.04, 16.45], [2.02, 6.06, 16.45], [2.02, 4.04, 18.04], [0.0, 6.06, 18.86], [2.02, 4.04, 20.97], [0.0, 6.06, 21.77], [0.0, 4.04, 23.42], [-2.01, 2.02, 23.44], [2.02, 4.04, 24.97], [-0.11, 6.09, 25.91], [-2.01, 2.02, 50.61], [-0.31, 6.17, 50.37], [0.34, 1.9, 50.36], [0.02, 4.04, 48.83], [-4.02, 4.04, 48.73], [2.06, 4.06, 47.16], [-2.03, 4.02, 47.16], [-2.01, 6.06, 45.65], [-2.0, 2.02, 45.65], [0.01, 2.07, 44.13], [0.02, 6.01, 44.13], [-4.02, 4.04, 42.54], [0.02, 4.04, 42.54], [-1.95, 4.04, 40.95], [1.99, 4.04, 40.95], [-2.01, 2.02, 39.44], [-2.0, 6.06, 39.44], [0.01, 6.11, 37.92], [0.02, 1.97, 37.92], [0.02, 4.04, 36.33], [-4.02, 4.04, 36.33], [2.09, 4.04, 34.74], [-2.05, 4.04, 34.74], [-2.01, 6.06, 33.23], [-2.0, 2.02, 33.23], [0.02, 2.09, 31.71], [0.0, 6.0, 31.71], [-4.03, 4.04, 30.13], [0.01, 4.04, 30.09], [-1.97, 3.86, 28.57], [1.99, 4.24, 28.56], [2.02, 2.02, 27.36]], "relaxed_positions_A": [[-2.02, 4.04, 6.99], [0.0, 2.01, 7.89], [-4.03, 4.03, 9.5], [-2.02, 6.05, 9.5], [-2.02, 4.04, 11.11], [0.0, 2.02, 11.93], [-2.02, 4.04, 14.04], [0.0, 2.02, 14.86], [0.0, 0.0, 16.45], [2.02, 2.02, 16.45], [-2.02, 4.04, 18.04], [0.0, 2.02, 18.86], [-2.02, 4.04, 20.97], [0.01, 2.02, 21.78], [-4.04, 4.04, 23.38], [-2.02, 6.06, 23.36], [-2.01, 4.03, 24.97], [0.11, 1.99, 25.88], [2.02, 4.04, 6.99], [0.0, 6.05, 7.89], [0.01, 4.03, 9.5], [2.02, 6.05, 9.5], [2.02, 4.04, 11.11], [0.0, 6.06, 11.93], [2.02, 4.04, 14.04], [0.0, 6.06, 14.86], [0.0, 4.04, 16.45], [2.02, 6.06, 16.45], [2.02, 4.04, 18.04], [0.0, 6.06, 18.86], [2.02, 4.04, 20.97], [-0.0, 6.06, 21.78], [0.0, 4.04, 23.39], [-2.02, 2.02, 23.43], [2.02, 4.04, 24.97], [-0.1, 6.09, 25.88], [-2.01, 2.02, 50.58], [-0.32, 6.17, 50.33], [0.33, 1.9, 50.33], [0.01, 4.04, 48.8], [-4.03, 4.04, 48.69], [2.06, 4.06, 47.13], [-2.03, 4.02, 47.13], [-2.01, 6.06, 45.62], [-2.01, 2.03, 45.61], [0.01, 2.07, 44.1], [0.01, 6.01, 44.1], [-4.02, 4.04, 42.51], [0.01, 4.04, 42.51], [-1.95, 4.04, 40.92], [1.98, 4.04, 40.92], [-2.01, 2.02, 39.41], [-2.01, 6.06, 39.4], [0.01, 6.11, 37.89], [0.01, 1.97, 37.89], [0.01, 4.04, 36.3], [-4.03, 4.04, 36.3], [2.08, 4.04, 34.71], [-2.06, 4.04, 34.71], [-2.01, 6.06, 33.2], [-2.01, 2.03, 33.2], [0.01, 2.08, 31.7], [-0.0, 6.0, 31.7], [-4.03, 4.04, 30.12], [0.01, 4.04, 30.09], [-1.97, 3.86, 28.54], [1.99, 4.23, 28.54], [2.02, 2.02, 27.34]], "largest_force_eV_per_A": 0.017}, "notes_on_the_results": {"known_limit": "Our DFT code often warns that a k-mesh, which is shifted off Γ, lacks the crystal's symmetry. For 107 bulk crystals with that warning, the HSE06 gaps were within 0.1 eV of VASP's. Its effect on the slabs is untested. ", "warnings": ["Cu₂ZnSiTe₄'s bare levels, and so the dipole, are those of its partly filled plane, and may be far from a real surface's. So may the line-up, where the crystals hardly bond.", "In r²SCAN's narrower gaps the two crystals' bands overlap, so charge that passes between them may make the offsets too small.", "Alone, the slab of Cu₂ZnSiTe₄ has rearranged, moving an atom of Cu by 1.3 Å. Its bare levels are that slab's, and the work is measured against it."]}, "run_times": ["structure search with the learned potential PET-MAD and D3 (68 atoms): 133 s on 16 vCPUs (AMD EPYC).", "r²SCAN+rVV10 potentials and edges of a bulk crystal in our DFT code, 2 runs (6 to 8 atoms): 8 to 9 s each on 16 vCPUs (AMD EPYC, Intel Xeon).", "HSE06 band edges of a bulk crystal in our DFT code, 2 runs (6 to 8 atoms): 17 to 19 s each on 16 vCPUs (AMD EPYC, Intel Xeon).", "r²SCAN+rVV10 relaxation of a slab in our DFT code, 3 runs (32 to 68 atoms): 31 to 285 s each on 16 vCPUs (AMD EPYC).", "r²SCAN+rVV10 single point of a slab in our DFT code, 3 runs (32 to 68 atoms): 17 to 66 s each on 16 vCPUs (AMD EPYC, Intel Xeon)."]}